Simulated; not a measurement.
{"formula": "Lu7YO12", "space_group": "I2_12_12_1", "property": "infrared spectrum", "method": {"name": "r²SCAN, from the harmonic vibrations at Γ and the Born charges", "program": "dft", "known_error": "In our tests of r²SCAN on 200 measured infrared and Raman lines of 41 crystals, half of the frequencies were within 1.6% and nine in ten within 7%, soft ones worst, but no intensity was compared with a measurement."}, "notes": ["By symmetry, the optical modes are 27A, seen in Raman spectra alone; and 30B1 + 30B2 + 30B3, seen in both Raman and infrared spectra.", "Only a few kinds of bond are examined in naming a mode's motion, so it may also stretch others.", "The lines are at their harmonic, transverse frequencies. Stability away from Γ wasn't calculated. Intensities are areas, averaged over directions and for a mole of the formula as it's written. A relative one has the largest as 100, and is null where symmetry forbids the line. Brackets give the direction of the field that is absorbed. Only the main shares of the kinetic energy are given.", "The remaining notes are on the crystal's structure and ground state.", "The gap in r²SCAN is typically 20 to 30% too narrow, by our tests."], "caution": "Some of these results are doubtful; see the notes after them.", "values": {"infrared_active_lines": 90, "strongest_line_cm-1": 291, "its_intensity_km_per_mol": 2103, "total_intensity_km_per_mol": 14947, "highest_polar_longitudinal_frequency_cm-1": 618, "lines": [{"frequency_cm-1": 84, "symmetry": "A", "relative_intensity": null, "raman_active": true, "kinetic_energy": "Lu 95%"}, {"frequency_cm-1": 88, "symmetry": "B2 (∥ b)", "relative_intensity": 0, "raman_active": true, "kinetic_energy": "Lu 96%"}, {"frequency_cm-1": 90, "symmetry": "B1 (∥ c)", "relative_intensity": 0, "raman_active": true, "kinetic_energy": "Lu 95%"}, {"frequency_cm-1": 92, "symmetry": "B3 (∥ a)", "relative_intensity": 0, "raman_active": true, "kinetic_energy": "Lu 91%"}, {"frequency_cm-1": 96, "symmetry": "A", "relative_intensity": null, "raman_active": true, "kinetic_energy": "Lu 96%"}, {"frequency_cm-1": 98, "symmetry": "B2 (∥ b)", "relative_intensity": 0, "raman_active": true, "kinetic_energy": "Lu 95%"}, {"frequency_cm-1": 98, "symmetry": "B1 (∥ c)", "relative_intensity": 0, "raman_active": true, "kinetic_energy": "Lu 94%"}, {"frequency_cm-1": 99, "symmetry": "A", "relative_intensity": null, "raman_active": true, "kinetic_energy": "Lu 91%"}, {"frequency_cm-1": 103, "symmetry": "B3 (∥ a)", "relative_intensity": 0, "raman_active": true, "kinetic_energy": "Lu 78%, Y 17%"}, {"frequency_cm-1": 103, "symmetry": "B2 (∥ b)", "relative_intensity": 0, "raman_active": true, "kinetic_energy": "Lu 92%"}, {"frequency_cm-1": 105, "symmetry": "B1 (∥ c)", "relative_intensity": 0, "raman_active": true, "kinetic_energy": "Lu 89%"}, {"frequency_cm-1": 105, "symmetry": "B3 (∥ a)", "relative_intensity": 0, "raman_active": true, "kinetic_energy": "Lu 88%"}, {"frequency_cm-1": 112, "symmetry": "B1 (∥ c)", "relative_intensity": 0, "raman_active": true, "kinetic_energy": "Lu 97%"}, {"frequency_cm-1": 114, "symmetry": "B3 (∥ a)", "relative_intensity": 0, "raman_active": true, "kinetic_energy": "Lu 93%"}, {"frequency_cm-1": 116, "symmetry": "B2 (∥ b)", "relative_intensity": 0, "raman_active": true, "kinetic_energy": "Lu 95%"}, {"frequency_cm-1": 120, "symmetry": "A", "relative_intensity": null, "raman_active": true, "kinetic_energy": "Lu 90%"}, {"frequency_cm-1": 124, "symmetry": "B1 (∥ c)", "relative_intensity": 0, "raman_active": true, "kinetic_energy": "Lu 98%"}, {"frequency_cm-1": 126, "symmetry": "B2 (∥ b)", "relative_intensity": 0, "raman_active": true, "kinetic_energy": "Lu 96%"}, {"frequency_cm-1": 128, "symmetry": "B3 (∥ a)", "relative_intensity": 0, "raman_active": true, "kinetic_energy": "Lu 91%"}, {"frequency_cm-1": 131, "symmetry": "B3 (∥ a)", "relative_intensity": 0, "raman_active": true, "kinetic_energy": "Lu 95%"}, {"frequency_cm-1": 132, "symmetry": "B1 (∥ c)", "relative_intensity": 0, "raman_active": true, "kinetic_energy": "Lu 97%"}, {"frequency_cm-1": 133, "symmetry": "B2 (∥ b)", "relative_intensity": 0, "raman_active": true, "kinetic_energy": "Lu 96%"}, {"frequency_cm-1": 135, "symmetry": "B3 (∥ a)", "relative_intensity": 0, "raman_active": true, "kinetic_energy": "Lu 95%"}, {"frequency_cm-1": 138, "symmetry": "B1 (∥ c)", "relative_intensity": 0, "raman_active": true, "kinetic_energy": "Lu 87%"}, {"frequency_cm-1": 144, "symmetry": "B1 (∥ c)", "relative_intensity": 0, "raman_active": true, "kinetic_energy": "Lu 93%"}, {"frequency_cm-1": 144, "symmetry": "A", "relative_intensity": null, "raman_active": true, "kinetic_energy": "Lu 96%"}, {"frequency_cm-1": 145, "symmetry": "B3 (∥ a)", "relative_intensity": 0, "raman_active": true, "kinetic_energy": "Lu 95%"}, {"frequency_cm-1": 148, "symmetry": "B2 (∥ b)", "relative_intensity": 0, "raman_active": true, "kinetic_energy": "Lu 84%"}, {"frequency_cm-1": 155, "symmetry": "A", "relative_intensity": null, "raman_active": true, "kinetic_energy": "Lu 86%"}, {"frequency_cm-1": 166, "symmetry": "B2 (∥ b)", "relative_intensity": 0, "raman_active": true, "kinetic_energy": "Lu 58%, Y 39%"}, {"frequency_cm-1": 173, "symmetry": "A", "relative_intensity": null, "raman_active": true, "kinetic_energy": "Lu 95%"}, {"frequency_cm-1": 174, "symmetry": "B2 (∥ b)", "relative_intensity": 0, "raman_active": true, "kinetic_energy": "Lu 80%"}, {"frequency_cm-1": 175, "symmetry": "A", "relative_intensity": null, "raman_active": true, "kinetic_energy": "Lu 96%"}, {"frequency_cm-1": 177, "symmetry": "B2 (∥ b)", "relative_intensity": 0, "raman_active": true, "kinetic_energy": "Lu 94%"}, {"frequency_cm-1": 177, "symmetry": "B3 (∥ a)", "relative_intensity": 0, "raman_active": true, "kinetic_energy": "Lu 95%"}, {"frequency_cm-1": 177, "symmetry": "B1 (∥ c)", "relative_intensity": 0, "raman_active": true, "kinetic_energy": "Lu 96%"}, {"frequency_cm-1": 179, "symmetry": "B1 (∥ c)", "relative_intensity": 0, "raman_active": true, "kinetic_energy": "Lu 96%"}, {"frequency_cm-1": 189, "symmetry": "B1 (∥ c)", "relative_intensity": 0, "raman_active": true, "kinetic_energy": "Lu 76%, Y 19%"}, {"frequency_cm-1": 192, "symmetry": "B3 (∥ a)", "relative_intensity": 0, "raman_active": true, "kinetic_energy": "Lu 81%, Y 15%"}, {"frequency_cm-1": 204, "symmetry": "B2 (∥ b)", "relative_intensity": 0, "raman_active": true, "kinetic_energy": "Y 48%, Lu 46%"}, {"frequency_cm-1": 207, "symmetry": "A", "relative_intensity": null, "raman_active": true, "kinetic_energy": "Y 67%, Lu 24%"}, {"frequency_cm-1": 214, "symmetry": "B3 (∥ a)", "relative_intensity": 1, "raman_active": true, "kinetic_energy": "Y 60%, Lu 29%"}, {"frequency_cm-1": 234, "symmetry": "B1 (∥ c)", "relative_intensity": 1, "raman_active": true, "kinetic_energy": "Lu 56%, Y 40%"}, {"frequency_cm-1": 238, "symmetry": "B3 (∥ a)", "relative_intensity": 2, "raman_active": true, "kinetic_energy": "Lu 49%, Y 44%"}, {"frequency_cm-1": 238, "symmetry": "B2 (∥ b)", "relative_intensity": 3, "raman_active": true, "kinetic_energy": "Lu 49%, Y 43%"}, {"frequency_cm-1": 284, "symmetry": "B1 (∥ c)", "relative_intensity": 99, "raman_active": true, "kinetic_energy": "O 90%", "motion": "stretches Lu–O"}, {"frequency_cm-1": 288, "symmetry": "B2 (∥ b)", "relative_intensity": 86, "raman_active": true, "kinetic_energy": "O 88%", "motion": "stretches Lu–O"}, {"frequency_cm-1": 291, "symmetry": "B3 (∥ a)", "relative_intensity": 100, "raman_active": true, "kinetic_energy": "O 86%", "motion": "stretches Lu–O"}, {"frequency_cm-1": 314, "symmetry": "A", "relative_intensity": null, "raman_active": true, "kinetic_energy": "O 96%", "motion": "stretches Lu–O"}, {"frequency_cm-1": 315, "symmetry": "B2 (∥ b)", "relative_intensity": 28, "raman_active": true, "kinetic_energy": "O 93%", "motion": "stretches Lu–O"}, {"frequency_cm-1": 318, "symmetry": "B3 (∥ a)", "relative_intensity": 18, "raman_active": true, "kinetic_energy": "O 93%", "motion": "stretches Lu–O"}, {"frequency_cm-1": 321, "symmetry": "B1 (∥ c)", "relative_intensity": 23, "raman_active": true, "kinetic_energy": "O 94%", "motion": "stretches Lu–O"}, {"frequency_cm-1": 322, "symmetry": "B3 (∥ a)", "relative_intensity": 0, "raman_active": true, "kinetic_energy": "O 98%", "motion": "stretches Lu–O"}, {"frequency_cm-1": 325, "symmetry": "B1 (∥ c)", "relative_intensity": 0, "raman_active": true, "kinetic_energy": "O 97%", "motion": "stretches Lu–O"}, {"frequency_cm-1": 325, "symmetry": "B2 (∥ b)", "relative_intensity": 9, "raman_active": true, "kinetic_energy": "O 94%", "motion": "stretches Lu–O"}, {"frequency_cm-1": 330, "symmetry": "B1 (∥ c)", "relative_intensity": 16, "raman_active": true, "kinetic_energy": "O 96%", "motion": "stretches Lu–O"}, {"frequency_cm-1": 333, "symmetry": "B1 (∥ c)", "relative_intensity": 6, "raman_active": true, "kinetic_energy": "O 98%"}, {"frequency_cm-1": 334, "symmetry": "B2 (∥ b)", "relative_intensity": 11, "raman_active": true, "kinetic_energy": "O 96%", "motion": "stretches Lu–O"}, {"frequency_cm-1": 336, "symmetry": "B2 (∥ b)", "relative_intensity": 18, "raman_active": true, "kinetic_energy": "O 95%", "motion": "stretches Lu–O"}, {"frequency_cm-1": 336, "symmetry": "B3 (∥ a)", "relative_intensity": 36, "raman_active": true, "kinetic_energy": "O 94%", "motion": "stretches Lu–O"}, {"frequency_cm-1": 339, "symmetry": "A", "relative_intensity": null, "raman_active": true, "kinetic_energy": "O 99%", "motion": "stretches Lu–O"}, {"frequency_cm-1": 340, "symmetry": "B3 (∥ a)", "relative_intensity": 0, "raman_active": true, "kinetic_energy": "O 95%"}, {"frequency_cm-1": 344, "symmetry": "A", "relative_intensity": null, "raman_active": true, "kinetic_energy": "O 99%", "motion": "stretches Lu–O"}, {"frequency_cm-1": 360, "symmetry": "B2 (∥ b)", "relative_intensity": 0, "raman_active": true, "kinetic_energy": "O 97%", "motion": "stretches Lu–O"}, {"frequency_cm-1": 361, "symmetry": "B1 (∥ c)", "relative_intensity": 0, "raman_active": true, "kinetic_energy": "O 99%", "motion": "stretches Lu–O"}, {"frequency_cm-1": 362, "symmetry": "B2 (∥ b)", "relative_intensity": 2, "raman_active": true, "kinetic_energy": "O 99%", "motion": "stretches Lu–O"}, {"frequency_cm-1": 362, "symmetry": "B3 (∥ a)", "relative_intensity": 1, "raman_active": true, "kinetic_energy": "O 98%", "motion": "stretches Lu–O"}, {"frequency_cm-1": 364, "symmetry": "B3 (∥ a)", "relative_intensity": 1, "raman_active": true, "kinetic_energy": "O 99%"}, {"frequency_cm-1": 364, "symmetry": "B1 (∥ c)", "relative_intensity": 0, "raman_active": true, "kinetic_energy": "O 99%", "motion": "stretches Lu–O"}, {"frequency_cm-1": 365, "symmetry": "A", "relative_intensity": null, "raman_active": true, "kinetic_energy": "O 98%", "motion": "stretches Lu–O"}, {"frequency_cm-1": 367, "symmetry": "B3 (∥ a)", "relative_intensity": 57, "raman_active": true, "kinetic_energy": "O 95%", "motion": "stretches Lu–O"}, {"frequency_cm-1": 370, "symmetry": "B2 (∥ b)", "relative_intensity": 65, "raman_active": true, "kinetic_energy": "O 95%", "motion": "stretches Lu–O"}, {"frequency_cm-1": 371, "symmetry": "B1 (∥ c)", "relative_intensity": 73, "raman_active": true, "kinetic_energy": "O 93%", "motion": "stretches Lu–O"}, {"frequency_cm-1": 371, "symmetry": "A", "relative_intensity": null, "raman_active": true, "kinetic_energy": "O 96%", "motion": "stretches Lu–O"}, {"frequency_cm-1": 372, "symmetry": "A", "relative_intensity": null, "raman_active": true, "kinetic_energy": "O 98%"}, {"frequency_cm-1": 388, "symmetry": "B1 (∥ c)", "relative_intensity": 1, "raman_active": true, "kinetic_energy": "O 96%", "motion": "stretches Lu–O"}, {"frequency_cm-1": 392, "symmetry": "B2 (∥ b)", "relative_intensity": 0, "raman_active": true, "kinetic_energy": "O 94%", "motion": "stretches Lu–O"}, {"frequency_cm-1": 392, "symmetry": "B3 (∥ a)", "relative_intensity": 0, "raman_active": true, "kinetic_energy": "O 96%", "motion": "stretches Lu–O"}, {"frequency_cm-1": 394, "symmetry": "A", "relative_intensity": null, "raman_active": true, "kinetic_energy": "O 97%", "motion": "stretches Lu–O"}, {"frequency_cm-1": 399, "symmetry": "A", "relative_intensity": null, "raman_active": true, "kinetic_energy": "O 96%", "motion": "stretches Lu–O"}, {"frequency_cm-1": 401, "symmetry": "A", "relative_intensity": null, "raman_active": true, "kinetic_energy": "O 96%", "motion": "stretches Lu–O"}, {"frequency_cm-1": 404, "symmetry": "A", "relative_intensity": null, "raman_active": true, "kinetic_energy": "O 96%", "motion": "stretches Lu–O"}, {"frequency_cm-1": 413, "symmetry": "B1 (∥ c)", "relative_intensity": 0, "raman_active": true, "kinetic_energy": "O 97%", "motion": "stretches Lu–O"}, {"frequency_cm-1": 414, "symmetry": "B3 (∥ a)", "relative_intensity": 0, "raman_active": true, "kinetic_energy": "O 97%", "motion": "stretches Lu–O"}, {"frequency_cm-1": 415, "symmetry": "B2 (∥ b)", "relative_intensity": 0, "raman_active": true, "kinetic_energy": "O 98%", "motion": "stretches Lu–O"}, {"frequency_cm-1": 425, "symmetry": "B1 (∥ c)", "relative_intensity": 2, "raman_active": true, "kinetic_energy": "O 99%", "motion": "stretches Lu–O"}, {"frequency_cm-1": 426, "symmetry": "B3 (∥ a)", "relative_intensity": 3, "raman_active": true, "kinetic_energy": "O 99%", "motion": "stretches Lu–O"}, {"frequency_cm-1": 429, "symmetry": "B2 (∥ b)", "relative_intensity": 1, "raman_active": true, "kinetic_energy": "O 99%"}, {"frequency_cm-1": 444, "symmetry": "A", "relative_intensity": null, "raman_active": true, "kinetic_energy": "O 98%", "motion": "stretches Lu–O"}, {"frequency_cm-1": 449, "symmetry": "B3 (∥ a)", "relative_intensity": 0, "raman_active": true, "kinetic_energy": "O 98%", "motion": "stretches Lu–O"}, {"frequency_cm-1": 451, "symmetry": "B1 (∥ c)", "relative_intensity": 0, "raman_active": true, "kinetic_energy": "O 97%", "motion": "stretches Lu–O"}, {"frequency_cm-1": 451, "symmetry": "B2 (∥ b)", "relative_intensity": 0, "raman_active": true, "kinetic_energy": "O 98%", "motion": "stretches Lu–O"}, {"frequency_cm-1": 456, "symmetry": "A", "relative_intensity": null, "raman_active": true, "kinetic_energy": "O 97%", "motion": "stretches Lu–O"}, {"frequency_cm-1": 475, "symmetry": "B1 (∥ c)", "relative_intensity": 2, "raman_active": true, "kinetic_energy": "O 99%", "motion": "stretches Lu–O"}, {"frequency_cm-1": 480, "symmetry": "B2 (∥ b)", "relative_intensity": 2, "raman_active": true, "kinetic_energy": "O 99%", "motion": "stretches Lu–O"}, {"frequency_cm-1": 480, "symmetry": "B3 (∥ a)", "relative_intensity": 5, "raman_active": true, "kinetic_energy": "O 98%", "motion": "stretches Lu–O"}, {"frequency_cm-1": 490, "symmetry": "B1 (∥ c)", "relative_intensity": 0, "raman_active": true, "kinetic_energy": "O 99%", "motion": "stretches Lu–O"}, {"frequency_cm-1": 490, "symmetry": "B3 (∥ a)", "relative_intensity": 0, "raman_active": true, "kinetic_energy": "O 99%", "motion": "stretches Lu–O"}, {"frequency_cm-1": 491, "symmetry": "B2 (∥ b)", "relative_intensity": 0, "raman_active": true, "kinetic_energy": "O 99%", "motion": "stretches Lu–O"}, {"frequency_cm-1": 506, "symmetry": "B3 (∥ a)", "relative_intensity": 0, "raman_active": true, "kinetic_energy": "O 99%", "motion": "stretches Lu–O"}, {"frequency_cm-1": 509, "symmetry": "B2 (∥ b)", "relative_intensity": 0, "raman_active": true, "kinetic_energy": "O 99%", "motion": "stretches Lu–O"}, {"frequency_cm-1": 510, "symmetry": "B1 (∥ c)", "relative_intensity": 0, "raman_active": true, "kinetic_energy": "O 99%", "motion": "stretches Lu–O"}, {"frequency_cm-1": 524, "symmetry": "A", "relative_intensity": null, "raman_active": true, "kinetic_energy": "O 98%", "motion": "stretches Lu–O"}, {"frequency_cm-1": 538, "symmetry": "B1 (∥ c)", "relative_intensity": 0, "raman_active": true, "kinetic_energy": "O 98%", "motion": "stretches Lu–O"}, {"frequency_cm-1": 541, "symmetry": "B3 (∥ a)", "relative_intensity": 0, "raman_active": true, "kinetic_energy": "O 98%", "motion": "stretches Lu–O"}, {"frequency_cm-1": 544, "symmetry": "B2 (∥ b)", "relative_intensity": 0, "raman_active": true, "kinetic_energy": "O 98%", "motion": "stretches Lu–O"}, {"frequency_cm-1": 568, "symmetry": "B2 (∥ b)", "relative_intensity": 9, "raman_active": true, "kinetic_energy": "O 98%", "motion": "stretches Lu–O"}, {"frequency_cm-1": 569, "symmetry": "B1 (∥ c)", "relative_intensity": 11, "raman_active": true, "kinetic_energy": "O 98%", "motion": "stretches Lu–O"}, {"frequency_cm-1": 571, "symmetry": "B3 (∥ a)", "relative_intensity": 10, "raman_active": true, "kinetic_energy": "O 97%", "motion": "stretches Lu–O"}, {"frequency_cm-1": 584, "symmetry": "A", "relative_intensity": null, "raman_active": true, "kinetic_energy": "O 100%", "motion": "stretches Lu–O"}, {"frequency_cm-1": 590, "symmetry": "A", "relative_intensity": null, "raman_active": true, "kinetic_energy": "O 100%", "motion": "stretches Lu–O"}, {"frequency_cm-1": 591, "symmetry": "A", "relative_intensity": null, "raman_active": true, "kinetic_energy": "O 100%", "motion": "stretches Lu–O"}, {"frequency_cm-1": 599, "symmetry": "A", "relative_intensity": null, "raman_active": true, "kinetic_energy": "O 98%", "motion": "stretches Lu–O"}, {"frequency_cm-1": 602, "symmetry": "A", "relative_intensity": null, "raman_active": true, "kinetic_energy": "O 98%", "motion": "stretches Lu–O"}, {"frequency_cm-1": 610, "symmetry": "B2 (∥ b)", "relative_intensity": 0, "raman_active": true, "kinetic_energy": "O 98%", "motion": "stretches Lu–O"}, {"frequency_cm-1": 613, "symmetry": "B1 (∥ c)", "relative_intensity": 0, "raman_active": true, "kinetic_energy": "O 98%", "motion": "stretches Lu–O"}, {"frequency_cm-1": 613, "symmetry": "B3 (∥ a)", "relative_intensity": 0, "raman_active": true, "kinetic_energy": "O 98%", "motion": "stretches Lu–O"}]}, "structure": {"cell": {"a": 10.386, "b": 10.392, "c": 10.393}, "sites": [["Lu", "4a", 0.2159, 0, 0.25], ["Lu", "4a", 0.718, 0, 0.25], ["Lu", "4b", 0.25, 0.2831, 0], ["Lu", "4b", 0.25, 0.7843, 0], ["Lu", "4c", 0, 0.25, 0.2169], ["Lu", "8d", 0.0008, 0.4998, 0.4985], ["Y", "4c", 0, 0.25, 0.7176], ["O", "8d", 0.0972, 0.1418, 0.3698], ["O", "8d", 0.0993, 0.3604, 0.8722], ["O", "8d", 0.1296, 0.4019, 0.1426], ["O", "8d", 0.1312, 0.0945, 0.6393], ["O", "8d", 0.1413, 0.1302, 0.0976], ["O", "8d", 0.1431, 0.3704, 0.5971]], "relaxed_in": "r²SCAN", "starting_structure": "a guess, made by putting other elements into another crystal's structure, and relaxing or resizing it with learned potentials"}, "ground_state": {"method": "r²SCAN", "program": "dft", "energy_above_hull_meV_per_atom": 2, "magnetic_order": "none"}, "notes_on_the_results": {"notes": ["The second strongest line, at 284 cm⁻¹, is 99% as strong as the strongest, so a small error could make them change places.", "The Born charges, as means over directions and each element's atoms, are 3.61 for Lu, 3.69 for Y and −2.41 for O. A line's dipole needn't follow from the mean Born charges, since their principal values run from 2.83 to 4.21 for Lu."]}, "run_times": {"this_property": ["r²SCAN DFPT Γ-point phonons, permittivity and Born charges with their ground state (40 atoms, 3×3×3 k-mesh, further k-points of its own for the field's response): 11 min on 16 vCPUs (Intel Xeon)."]}}